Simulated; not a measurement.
{"material": "Pnnm PtGe₂(010) on R-3m CuFeO₂(01-12)", "family": "metals on semiconductors and insulators", "design": {"substrate": "CuFeO2", "film": "PtGe2", "fit": 1}, "method": "One abrupt interface between two stoichiometric slabs in vacuum, at 0 K, with the film strained to the substrate. Indices are on the axes of each space group's standard setting. Each crystal was relaxed beforehand in r²SCAN+rVV10 in VASP. The learned potential PET-MAD ranked its faces and endings, and with D3 chose the arrangement, and but for magnetic metals and some other magnets set the film's thinning and inner displacements and each slab's far face, which DFT holds as they are. r²SCAN+rVV10 in our DFT code (PAW, 480 eV, dipole correction) relaxed up to 6 Å on each side of the interface, and the same atoms of each slab alone, for up to three pairs of endings. The values are those of the pair with the highest work of separation less the cost of its two cuts, which is the potential's less what the bare slabs gain in DFT. Band edges are those of the unstrained bulk crystals in HSE06, plus any spin–orbit shift from r²SCAN in VASP, lined up by the atoms' potentials in each slab's middle, and followed to the interface along any field there.", "check_against_measurements": {"summary": "The barriers were compared with published measurements on 249 pairs, whatever face was measured and with a pair's two barriers related by its measured gap, and were 0.45 eV off for electrons and 0.53 for holes (root mean square), with the largest misses on wide gaps. Their differences between two substrates under one metal beat predicting none, though for electrons only narrowly without the gaps of over 5 eV, but those between two metals on one substrate didn't: they were 0.44 eV off against 0.38, though 70% of those measured at 0.2 eV or more had the right sign. The works were compared with those of 62 pairs, mostly from liquid drops on ceramics or glass and then raised by 28% (the median by which the solid metals' calculated surface energies exceed their liquids' measured surface tensions), and were 0.76 J/m² too high on average, most of all on nitrides, SiC and diamond, and their differences were worse than predicting none (1.04 against 0.54 J/m²). The dipole is unchecked. Where two metals' barriers were calculated to differ by 0.65 eV or more, the measured difference was typically a third of that, so a ranking of metals is the calculation's, and may not hold in real contacts. The 25 electron barriers that were calculated at 0.6 eV or less, with 1.5 eV or more for holes, were 0.5 eV too low on average. About a fifth of the library was added after this comparison: most of its magnets, ordered alloys and semimetals, every crystal of over 24 atoms, and those with Pr, Nd or a noble gas. Eleven electron barriers with those metals, seven of them Cr's, were then 0.77 eV off, or 0.43 without Cr on BN, which was 2.2 eV too low. Three more were stopped unfinished.", "properties": {"electron barrier": {"bar": "missed, with an error in a change of substrate of 0.63 eV, against a bar of 0.40 and 1.31 for predicting no change", "least_change_taken_as_resolved": "0.65 eV"}, "hole barrier": {"bar": "missed, with an error in a change of substrate of 0.80 eV, against a bar of 0.40 and 1.71 for predicting no change", "least_change_taken_as_resolved": "0.8 eV"}}, "failed": {"a barrier's change between two metals on one substrate": "an error of 0.44 eV, against a bar of 0.40 and 0.38 for predicting no change", "work of separation": "an error in a change of 1.04 J/m², against a bar of 0.45 and 0.54 for predicting no change"}}, "known_limit": "Against measurements of liquid metals on crystals with a gap, this method's works of separation did worse than predicting no change. They are those of ideal, clean faces, and can be many times the measured ones, above all on diamond, SiC and nitrides. Our DFT code often warns that a k-mesh, which is shifted off Γ, lacks the crystal's symmetry. For 107 bulk crystals with that warning, the HSE06 gaps were within 0.1 eV of VASP's. Its effect on the slabs is untested.", "warnings": ["HSE06 can miss a magnet's gap by over 1 eV. It makes those of iron(III)'s and chromium(III)'s oxides too wide, and those of manganese(II)'s compounds too narrow.", "Nothing tests how far the two crystals would react in time, or whether this interface could be grown. Other faces, endings or oxygen contents can give very different values."], "substrate": {"formula": "CuFeO2", "space_group": "R-3m", "lattice_lengths_A": [3.002, 3.002, 17.233], "face": "(01-12)", "cells_in_the_ending": 1, "outer_planes_before_relaxing": "O₂, Cu₂Fe₂ at 0.5 Å, O₂ at 1.1 Å, O₂ at 2.5 Å", "on_the_relaxed_bare_face": "each element's outermost atom lies at a depth of 0.0 Å for O, 0.5 Å for Fe and 0.6 Å for Cu", "hse06_gap_eV": 1.72, "r2scan_rvv10_gap_without_spin_orbit_coupling_eV": 0.54, "spin_orbit_coupling_included": false, "bare_ionisation_energy_eV": 5.77, "bare_electron_affinity_eV": 4.05}, "film": {"formula": "PtGe2", "space_group": "Pnnm", "lattice_lengths_A": [5.759, 6.216, 2.939], "face": "(010)", "cells_in_the_ending": 1, "outer_planes_before_relaxing": "Ge, Pt at 0.8 Å, Ge at 1.6 Å", "on_the_relaxed_bare_face": "each element's outermost atom lies at a depth of 0.0 Å for Ge and 0.7 Å for Pt", "note": "The lattice lengths are the unstrained crystal's, and the bare levels the strained film's.", "bare_work_function_eV": 4.64}, "fit": "2 cells of PtGe₂(010) on 1 of CuFeO₂(01-12), with [001] along [2-1-10], in 36.0 Å² and 96 atoms; the film is strained by +4.2% and +2.1% in the plane and −2.5% along its normal", "values": {"electron_barrier_eV": 0.71, "hole_barrier_eV": 1.01, "work_of_separation_J_per_m2": 1.4, "shortest_distance_across_A": 1.88, "interface_dipole_eV": -0.12}, "standard_errors": {}, "definitions": {"electron_barrier_eV": "The substrate's conduction edge less the Fermi level.", "hole_barrier_eV": "The Fermi level less the substrate's valence edge.", "work_of_separation_J_per_m2": "The energy to part the interface into two relaxed slabs, with the film still strained.", "shortest_distance_across_A": "The shortest distance between an atom of the substrate and one of the film.", "interface_dipole_eV": "How far joining raises the film's levels against the substrate's, from where a common vacuum level puts them."}, "search": ["the learned potential PET-MAD, with D3's dispersion, relaxed 32 placings, and has a work of separation of 1.19 J/m² for this one", "CuFeO₂ ends, before relaxing and in one cell of its face, in O₂, Cu₂Fe₂ at 0.5 Å, O₂ at 1.1 Å, O₂ at 2.5 Å", "PtGe₂ ends, before relaxing and in one cell of its face, in Ge, Pt at 0.8 Å, Ge at 1.6 Å", "the potential has no spin, and was given Ga in place of Fe"], "other_endings": [], "bonding": "shortest distance across 1.88 Å (Ge–O, the film's atom first); contacts within 1.17 times their covalent radii and 0.7 Å of both atoms' shortest: Ge–O 5.6 per nm² at 1.88 Å, Pt–Fe 5.6 per nm² at 2.80 Å", "magnetism": ["bulk CuFeO₂ is antiferromagnetic, with 4.1 µB on Fe, which came lowest from 4 collinear starts in VASP's r²SCAN before it was relaxed, though another nearly ties with it; longer and non-collinear orders weren't tried, and the real crystal's may differ", "in our DFT code's spheres, which differ from VASP's, its magnetic atoms nearest the interface have 3.6 µB on Fe, against 3.7 µB on Fe at the bare face; inside the slab they have 3.9 µB on Fe", "CuFeO₂'s cells are counted as magnetic ones, and its slab's moments needn't cancel", "CuFeO₂'s edges leave out spin–orbit coupling", "with spins started as in the bulk, the joined cell has 0.0 µB, and its parts 0.0"], "moments_of_the_structures_atoms_bohr_magnetons": [-0.3, 0.3, -0.01, 3.73, 0.01, -3.73, -0.28, 0.28, -0.33, 0.33, 0.01, 3.88, -0.01, -3.88, -0.3, 0.3, -0.3, 0.3, -0.0, 3.86, 0.0, -3.86, -0.29, 0.29, -0.29, 0.29, -0.0, 3.9, 0.0, -3.9, -0.3, 0.3, -0.3, 0.3, -0.0, 3.9, 0.0, -3.9, -0.3, 0.3, -0.29, 0.29, -0.0, 3.9, 0.0, -3.9, -0.29, 0.29, -0.29, 0.29, -0.01, 3.89, 0.01, -3.89, -0.29, 0.29, -0.29, 0.29, 0.01, 3.85, -0.01, -3.85, -0.29, 0.29, -0.26, 0.26, 0.02, 3.63, -0.02, -3.63, -0.11, 0.11, 0.0, 0.01, 0.0, 0.0, -0.01, -0.0, 0.0, 0.0, 0.02, -0.0, -0.03, -0.0, -0.0, -0.01, -0.0, -0.0, 0.01, 0.0, -0.0, -0.0, -0.02, 0.0, 0.03, 0.0], "structure": {"cell_A": [[3.002, 0.0, 0.0], [0.0, 12.0, 0.0], [0.0, 0.0, 46.08]], "symbols": "O O Cu Fe Cu Fe O O O O Cu Fe Cu Fe O O O O Cu Fe Cu Fe O O O O Cu Fe Cu Fe O O O O Cu Fe Cu Fe O O O O Cu Fe Cu Fe O O O O Cu Fe Cu Fe O O O O Cu Fe Cu Fe O O O O Cu Fe Cu Fe O O Ge Pt Ge Ge Pt Ge Ge Pt Ge Ge Pt Ge Ge Pt Ge Ge Pt Ge Ge Pt Ge Ge Pt Ge", "substrate_atoms": 72, "positions_from_the_learned_potential_A": [[1.5, 4.73, 6.79], [1.5, 10.73, 6.79], [1.5, 8.95, 7.35], [3.0, 11.74, 7.36], [1.5, 2.95, 7.35], [3.0, 5.74, 7.36], [1.5, 7.11, 7.72], [1.5, 1.11, 7.72], [0.0, 5.5, 9.27], [0.0, 11.5, 9.27], [0.0, 9.72, 9.76], [1.5, 0.74, 9.69], [0.0, 3.72, 9.76], [1.5, 6.73, 9.69], [0.0, 7.93, 10.23], [0.0, 1.93, 10.23], [1.5, 6.24, 11.62], [1.5, 0.24, 11.62], [1.5, 10.49, 12.14], [3.0, 1.5, 12.14], [1.5, 4.49, 12.14], [3.0, 7.49, 12.14], [1.5, 8.75, 12.67], [1.5, 2.75, 12.67], [3.0, 6.99, 14.11], [3.0, 0.99, 14.11], [3.0, 11.25, 14.63], [1.5, 2.25, 14.63], [3.0, 5.25, 14.63], [1.5, 8.25, 14.63], [3.0, 9.5, 15.16], [3.0, 3.5, 15.16], [1.5, 7.74, 16.6], [1.5, 1.74, 16.6], [1.5, 12.0, 17.12], [3.0, 3.0, 17.12], [1.5, 6.0, 17.12], [3.0, 9.0, 17.12], [1.5, 10.25, 17.65], [1.5, 4.25, 17.65], [3.0, 8.49, 19.08], [3.0, 2.49, 19.08], [3.0, 0.75, 19.61], [1.5, 3.75, 19.61], [3.0, 6.75, 19.61], [1.5, 9.75, 19.61], [3.0, 11.0, 20.14], [3.0, 5.0, 20.14], [1.5, 9.24, 21.57], [1.5, 3.24, 21.57], [1.5, 1.5, 22.1], [3.0, 4.5, 22.1], [1.5, 7.5, 22.1], [3.0, 10.5, 22.1], [1.5, 11.71, 22.6], [1.5, 5.71, 22.6], [3.0, 10.03, 24.0], [0.0, 4.03, 24.0], [0.0, 2.24, 24.53], [1.5, 5.29, 24.52], [0.0, 8.24, 24.52], [1.5, 11.28, 24.51], [3.0, 0.45, 25.07], [3.0, 6.45, 25.07], [1.5, 10.76, 26.41], [1.5, 4.76, 26.42], [1.5, 2.94, 26.67], [3.0, 5.87, 27.05], [1.5, 8.95, 26.68], [3.0, 11.87, 27.05], [1.5, 1.24, 27.34], [1.5, 7.24, 27.34], [3.0, 4.32, 39.29], [1.5, 2.45, 38.7], [3.0, 0.52, 38.07], [1.5, 3.44, 36.43], [3.0, 11.4, 35.78], [1.5, 1.33, 35.01], [0.0, 4.33, 33.5], [1.5, 2.39, 32.72], [0.0, 0.41, 32.07], [1.5, 3.51, 30.45], [0.0, 11.42, 29.7], [1.5, 1.32, 29.26], [3.0, 10.32, 39.29], [1.5, 8.45, 38.7], [3.0, 6.52, 38.07], [1.5, 9.44, 36.43], [3.0, 5.4, 35.78], [1.5, 7.33, 35.01], [0.0, 10.33, 33.5], [1.5, 8.39, 32.72], [0.0, 6.41, 32.07], [1.5, 9.51, 30.45], [0.0, 5.42, 29.7], [1.5, 7.32, 29.26]], "relaxed_positions_A": [[1.5, 4.73, 6.79], [1.5, 10.73, 6.79], [1.5, 8.95, 7.35], [3.0, 11.74, 7.36], [1.5, 2.95, 7.35], [3.0, 5.74, 7.36], [1.5, 7.11, 7.72], [1.5, 1.11, 7.72], [0.0, 5.5, 9.27], [0.0, 11.5, 9.27], [0.0, 9.72, 9.76], [1.5, 0.74, 9.69], [0.0, 3.72, 9.76], [1.5, 6.73, 9.69], [0.0, 7.93, 10.23], [0.0, 1.93, 10.23], [1.5, 6.24, 11.62], [1.5, 0.24, 11.62], [1.5, 10.49, 12.14], [3.0, 1.5, 12.14], [1.5, 4.49, 12.14], [3.0, 7.49, 12.14], [1.5, 8.75, 12.67], [1.5, 2.75, 12.67], [3.0, 6.99, 14.11], [3.0, 0.99, 14.11], [3.0, 11.25, 14.63], [1.5, 2.25, 14.63], [3.0, 5.25, 14.63], [1.5, 8.25, 14.63], [3.0, 9.5, 15.16], [3.0, 3.5, 15.16], [1.5, 7.74, 16.6], [1.5, 1.74, 16.6], [1.5, 12.0, 17.12], [3.0, 3.0, 17.12], [1.5, 6.0, 17.12], [3.0, 9.0, 17.12], [1.5, 10.25, 17.65], [1.5, 4.25, 17.65], [3.0, 8.49, 19.08], [3.0, 2.49, 19.08], [3.0, 0.75, 19.61], [1.5, 3.75, 19.61], [3.0, 6.75, 19.61], [1.5, 9.75, 19.61], [3.0, 11.0, 20.14], [3.0, 5.0, 20.14], [1.5, 9.24, 21.57], [1.5, 3.24, 21.57], [1.5, 1.5, 22.1], [3.0, 4.5, 22.1], [1.5, 7.5, 22.1], [3.0, 10.5, 22.1], [1.5, 11.76, 22.59], [1.5, 5.76, 22.59], [3.0, 10.0, 24.05], [-0.0, 4.0, 24.05], [-0.0, 2.25, 24.56], [1.5, 5.3, 24.54], [-0.0, 8.25, 24.56], [1.5, 11.3, 24.54], [3.0, 0.51, 25.08], [3.0, 6.51, 25.08], [1.5, 10.72, 26.53], [1.5, 4.72, 26.53], [1.5, 2.93, 26.76], [3.0, 5.87, 27.07], [1.5, 8.93, 26.76], [3.0, 11.87, 27.07], [1.5, 1.23, 27.45], [1.5, 7.23, 27.45], [3.0, 4.31, 39.35], [1.5, 2.44, 38.76], [3.0, 0.51, 38.13], [1.5, 3.42, 36.49], [3.0, 11.38, 35.84], [1.5, 1.31, 35.07], [-0.0, 4.34, 33.54], [1.5, 2.4, 32.79], [-0.0, 0.45, 32.15], [1.5, 3.5, 30.51], [-0.0, 11.44, 29.83], [1.5, 1.33, 29.33], [3.0, 10.31, 39.35], [1.5, 8.44, 38.76], [3.0, 6.51, 38.13], [1.5, 9.42, 36.49], [3.0, 5.38, 35.84], [1.5, 7.31, 35.07], [0.0, 10.34, 33.54], [1.5, 8.4, 32.79], [0.0, 6.45, 32.15], [1.5, 9.5, 30.51], [0.0, 5.44, 29.83], [1.5, 7.33, 29.33]], "largest_force_eV_per_A": 0.069}, "run_times": ["structure search with the learned potential PET-MAD and D3 (96 atoms): 137 s on 16 vCPUs (Intel Xeon).", "r²SCAN+rVV10 potentials and edges of a bulk crystal in our DFT code (8 atoms): 10 s on 16 vCPUs (Intel Xeon).", "HSE06 band edges of a bulk crystal in our DFT code (8 atoms): 15 s on 16 vCPUs (AMD EPYC).", "r²SCAN+rVV10 relaxation of a slab in our DFT code, 3 runs (24 to 96 atoms): 70 to 1,371 s each on 16 vCPUs (Intel Xeon).", "r²SCAN+rVV10 single point of a slab in our DFT code (96 atoms): 506 s on 60 vCPUs (Intel Xeon).", "r²SCAN+rVV10 single point of a slab in our DFT code, 2 runs (24 to 72 atoms): 61 to 460 s each on 16 vCPUs (Intel Xeon)."]}